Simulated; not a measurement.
{"formula": "Na3H2At", "space_group": "I4/mmm", "property": "Bader charges", "method": {"name": "r²SCAN, with Bader's analysis of the density", "program": "our DFT code", "known_error": "In our tests on over 100 crystals, our DFT code's and VASP's mean charges of an element differed by 0.01 e in the median, and by about 0.3 e at most, in perchlorates, where our DFT code's match a calculation with all the electrons."}, "notes": ["A Bader charge is not an oxidation state: in a salt it's usually smaller, and in an alloy it also counts how the atoms share the space.", "Our own script averages the atoms' charges, and gives any maximum of the density on a bond between two like atoms of a non-metal or metalloid to those atoms.", "The values leave out spin–orbit coupling.", "The remaining notes are on the crystal's structure and ground state.", "Nearly all the compounds of At from which the hull is built are copies of like elements' compounds, so a missing competing phase is likelier than usual.", "Spin–orbit coupling, left out unless a result names it, is strong in At. In our r²SCAN tests it raised four astatides' formation energies by 0.2 eV per At atom, lowered KAtF₄'s by as much, and narrowed the astatides' gaps by up to 0.9 eV.", "The gap in r²SCAN is typically 20 to 30% too narrow, by our tests.", "With spin–orbit coupling a gap in r²SCAN is usually too narrow, so it needn't be nearer the real one than the gap without."], "values": {"mean_charges_e": {"Na": 0.85, "H": -0.82, "At": -0.9}, "mean_basin_volumes_Å3": {"Na": 10.3, "H": 18.4, "At": 58.9}}, "structure": {"cell": {"a": 4.582, "c": 12.063}, "sites": [["Na", "2a", 0, 0, 0], ["Na", "4d", 0, 0.5, 0.25], ["H", "4e", 0, 0, 0.1918], ["At", "2b", 0, 0, 0.5]], "relaxed_in": "r²SCAN", "starting_structure": "a guess, made by putting other elements into another crystal's structure, with its cell estimated from like compounds, by learned potentials and a fit to DFT's volumes"}, "ground_state": {"method": "r²SCAN", "program": "our DFT code", "energy_above_hull_meV_per_atom": 27, "magnetic_order": "none"}, "notes_on_the_results": {"notes": ["The remaining notes are on the crystal's structure and ground state.", "The crystal's relaxation began in space group Immm with 6 atoms in the primitive cell, and ended within 0.03 Å of the higher symmetry of space group I4/mmm."]}, "run_times": {"this_property": ["Our DFT code, r²SCAN single point with Bader charges (6 atoms, 288 k-points): 9 s on 4 vCPUs (Intel Xeon)."]}}